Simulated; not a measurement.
{"material": "Pnma PbCl₂(100) on F-43m InSb(100)", "family": "junctions of semiconductors and insulators", "design": {"substrate": "InSb", "film": "PbCl2", "fit": 1}, "method": "One abrupt interface between two stoichiometric slabs in vacuum, at 0 K, with the film strained to the substrate. Indices are on the axes of each space group's standard setting. Each crystal was relaxed beforehand in r²SCAN+rVV10 in VASP. The learned potential PET-MAD ranked its faces and endings, and with D3 chose the arrangement, and but for magnetic metals and some other magnets set the film's thinning and inner displacements and each slab's far face, which DFT holds as they are. r²SCAN+rVV10 in our DFT code (PAW, 480 eV, dipole correction) relaxed up to 6 Å on each side of the interface, and the same atoms of each slab alone, for up to three pairs of endings. The values are those of the pair with the highest work of separation less the cost of its two cuts, which is the potential's less what the bare slabs gain in DFT. That pair's bare substrate is then looked up in a table, made once beforehand, of the slabs that this library's calculations relaxed for the same cut of that face. The lowest in the same cell and on the same k-mesh is taken, unless one on another mesh, or in a smaller cell that tiles this one, is clearly lower. Any with more paired anions is passed over. The table's slab is run as it stands, in this cell and on this k-mesh, and here it's 0.21 J/m² lower than the search's own. So the work of separation, the substrate's bare levels and the dipole are that slab's. The bare film is the search's own, and may not be its lowest. The field that carries the joined cell's band edges to the interface is still fitted with the search's own slab. Band edges are those of the unstrained bulk crystals in HSE06, plus any spin–orbit shift, lined up by the atoms' potentials in each slab's middle, and followed to the interface along any field there. The spin–orbit shifts of InSb and PbCl₂ are HSE06's own, on that build. They're how far the whole zone's edges move, against the mean potential, when the coupling is turned on.", "check_against_measurements": {"summary": "The valence offsets were compared with published measurements on 103 pairs, whatever face was measured, and the conduction offsets on 40, many of them derived from measured gaps. They were 0.91 and 0.93 eV off (root mean square). Half of the valence offsets were within 0.38 eV, but 19 missed by over 1 eV, and the worst by 3.9 eV. Sorted afterwards, those with a face that is said to be made neutral by a partly filled plane, or with a warning of a field, did no better than predicting no change, and those with a gap of over 6 eV were about 1.2 eV off. The work and the dipole are unchecked. About a fifth of the library was added after this comparison: most of its magnets, ordered alloys and semimetals, every crystal of over 24 atoms, and those with Pr, Nd or a noble gas.", "properties": {"valence offset": {"bar": "missed, with a mean error in a change of 0.92 eV, against a bar of 0.35 and 1.76 for predicting no change", "least_change_taken_as_resolved": "0.95 eV"}, "conduction offset": {"bar": "missed, with a mean error in a change of 0.70 eV, against a bar of 0.35 and 1.42 for predicting no change", "least_change_taken_as_resolved": "0.95 eV"}}}, "known_limit": "Our DFT code often warns that a k-mesh, which is shifted off Γ, lacks the crystal's symmetry. For 107 bulk crystals with that warning, the HSE06 gaps were within 0.1 eV of VASP's. Its effect on the slabs is untested.", "warnings": ["Nothing tests how far the two crystals would react in time, or whether this interface could be grown. Other faces, endings or oxygen contents can give very different values."], "caution": "Some of these results are doubtful; see the notes after them.", "substrate": {"formula": "InSb", "space_group": "F-43m", "lattice_lengths_A": [6.528, 6.528, 6.528], "face": "(100)", "cells_in_the_ending": 2, "outer_planes_before_relaxing": "Sb, In₂ at 1.6 Å", "on_the_relaxed_bare_face": "each element's outermost atom lies at a depth of 0.0 Å for Sb and 0.8 Å for In", "hse06_gap_eV": 0.06, "r2scan_rvv10_gap_without_spin_orbit_coupling_eV": 0.09, "spin_orbit_coupling_included": true, "bare_ionisation_energy_eV": null, "bare_electron_affinity_eV": null}, "film": {"formula": "PbCl2", "space_group": "Pnma", "lattice_lengths_A": [7.567, 4.524, 9.055], "face": "(100)", "cells_in_the_ending": 1, "outer_planes_before_relaxing": "Cl, Pb at 0.9 Å, Cl at 2.5 Å, Cl at 2.9 Å (the cut goes through a plane of Pb₂, and leaves it partly filled, with Pb)", "on_the_relaxed_bare_face": "each element's outermost atom lies at a depth of 0.0 Å for Cl and 1.3 Å for Pb", "note": "The lattice lengths are the unstrained crystal's, and the bare levels the strained film's.", "hse06_gap_eV": 4.14, "r2scan_rvv10_gap_without_spin_orbit_coupling_eV": 4.26, "spin_orbit_coupling_included": true, "bare_ionisation_energy_eV": 7.85, "bare_electron_affinity_eV": 3.71}, "fit": "2 cells of PbCl₂(100) on 4 of InSb(100), with [010] along [01-1], in 85.2 Å² and 116 atoms; the film is strained by +2.0% and +1.9% in the plane and −2.0% along its normal", "values": {"valence_offset_eV": null, "conduction_offset_eV": null, "work_of_separation_J_per_m2": null, "shortest_distance_across_A": 2.67, "interface_dipole_eV": null, "alignment": null}, "standard_errors": {}, "definitions": {"valence_offset_eV": "The film's valence edge less the substrate's.", "conduction_offset_eV": "The film's conduction edge less the substrate's.", "work_of_separation_J_per_m2": "The energy to part the interface into two relaxed slabs, with the film still strained.", "shortest_distance_across_A": "The shortest distance between an atom of the substrate and one of the film.", "interface_dipole_eV": "How far joining raises the film's levels against the substrate's, from where a common vacuum level puts them."}, "search": ["InSb(100) is made neutral by a partly filled outer plane, and ends, before relaxing and in 2 cells of its face, in Sb, In₂ at 1.6 Å", "PbCl₂ ends, before relaxing and in one cell of its face, in Cl, Pb at 0.9 Å, Cl at 2.5 Å, Cl at 2.9 Å (the cut goes through a plane of Pb₂, and leaves it partly filled, with Pb)"], "other_endings": null, "bonding": "shortest distance across 2.67 Å (Cl–In, the film's atom first); contacts within 1.17 times their covalent radii and 0.7 Å of both atoms' shortest: Cl–In 3.5 per nm² at 2.67–2.68 Å, Pb–Sb 2.3 per nm² at 3.09–3.10 Å", "structure": {"cell_A": [[0.0, 9.231, 0.0], [-9.231, 0.0, 0.0], [0.0, 0.0, 57.6]], "symbols": "Sb In In Sb Sb In In Sb Sb In In Sb Sb In In Sb Sb In In Sb Sb In In Sb Sb In In Sb Sb In In Sb Sb In In Sb Sb In In Sb Sb In In Sb Sb In In Sb Sb In In Sb Sb In In Sb Cl Pb Cl Cl Cl Pb Pb Cl Cl Cl Cl Pb Pb Cl Cl Cl Cl Pb Pb Cl Cl Cl Cl Pb Pb Cl Cl Cl Pb Cl Cl Pb Cl Cl Cl Pb Pb Cl Cl Cl Cl Pb Pb Cl Cl Cl Cl Pb Pb Cl Cl Cl Cl Pb Pb Cl Cl Cl Pb Cl", "substrate_atoms": 56, "positions_from_the_learned_potential_A": [[-9.23, 2.3, 6.65], [-9.23, 0.55, 8.76], [-9.23, 4.05, 8.76], [-6.92, 4.62, 10.29], [-2.3, 4.62, 10.28], [-2.29, 6.93, 11.94], [-2.33, 2.31, 11.94], [-9.23, 2.31, 13.57], [-9.23, 6.92, 13.57], [-0.0, 0.0, 15.2], [0.0, 4.62, 15.2], [-6.92, 4.62, 16.83], [-2.31, 4.62, 16.83], [-6.92, 2.31, 18.46], [-2.31, 2.31, 18.46], [-0.0, 2.31, 20.09], [0.0, 6.92, 20.09], [-0.0, 0.0, 21.73], [0.0, 4.62, 21.73], [-6.92, 4.62, 23.36], [-2.31, 4.62, 23.36], [-6.92, 2.33, 24.99], [-6.93, 6.91, 24.99], [-0.03, 2.37, 26.55], [-0.04, 6.84, 26.55], [-9.11, 9.22, 28.01], [-0.39, 4.6, 28.25], [-2.18, 4.61, 30.37], [-4.61, 6.92, 6.65], [-4.61, 5.17, 8.76], [-4.61, 8.66, 8.76], [-2.3, 0.0, 10.29], [-6.92, 0.0, 10.28], [-6.9, 2.31, 11.94], [-6.94, 6.93, 11.94], [-4.62, 6.92, 13.57], [-4.62, 2.31, 13.57], [-4.62, 4.62, 15.2], [-4.62, 0.0, 15.2], [-2.31, 0.0, 16.83], [-6.92, 0.0, 16.83], [-2.31, 6.92, 18.46], [-6.92, 6.92, 18.46], [-4.62, 6.92, 20.09], [-4.62, 2.31, 20.09], [-4.62, 4.62, 21.73], [-4.62, 0.0, 21.73], [-2.31, 0.0, 23.36], [-6.92, 0.0, 23.36], [-2.35, 6.92, 24.97], [-2.35, 2.31, 24.97], [-4.63, 6.85, 26.65], [-4.62, 2.39, 26.66], [-4.09, 4.64, 28.34], [-4.68, 0.01, 28.15], [-6.98, 9.2, 29.85], [-7.74, 6.89, 50.95], [-6.86, 4.59, 49.63], [-9.03, 4.58, 48.11], [-6.05, 6.88, 47.68], [-2.43, 6.9, 46.96], [-8.48, 6.89, 46.18], [-3.83, 4.63, 45.92], [-6.98, 4.59, 45.22], [-1.58, 4.58, 44.31], [-4.57, 6.89, 44.01], [-8.39, 6.9, 43.1], [-2.21, 6.89, 42.4], [-6.83, 4.59, 42.22], [-3.77, 4.58, 41.52], [-9.19, 4.59, 40.6], [-6.2, 6.89, 40.31], [-2.38, 6.88, 39.38], [-8.56, 6.89, 38.69], [-3.94, 4.58, 38.51], [-6.99, 4.59, 37.81], [-1.58, 4.58, 36.89], [-4.55, 6.93, 36.56], [-8.4, 6.97, 35.67], [-2.3, 6.99, 34.96], [-6.85, 4.59, 34.74], [-3.69, 4.62, 33.94], [-0.02, 4.59, 33.3], [-6.28, 6.78, 32.87], [-8.45, 6.88, 31.25], [-7.24, 4.58, 29.61], [-7.74, 2.27, 50.95], [-6.86, 9.21, 49.63], [-9.03, 9.2, 48.11], [-6.05, 2.26, 47.68], [-2.43, 2.29, 46.96], [-8.48, 2.28, 46.18], [-3.83, 0.01, 45.92], [-6.98, 9.2, 45.22], [-1.58, 9.2, 44.31], [-4.57, 2.27, 44.01], [-8.39, 2.28, 43.1], [-2.21, 2.28, 42.4], [-6.83, 9.2, 42.22], [-3.77, 9.2, 41.52], [-9.19, 9.2, 40.6], [-6.2, 2.28, 40.31], [-2.38, 2.27, 39.38], [-8.56, 2.28, 38.69], [-3.94, 9.19, 38.51], [-6.99, 9.2, 37.81], [-1.58, 9.2, 36.89], [-4.55, 2.27, 36.56], [-8.38, 2.2, 35.68], [-2.29, 2.4, 34.96], [-6.82, 9.2, 34.76], [-3.66, 9.23, 33.87], [-9.17, 9.19, 32.98], [-6.28, 2.39, 32.87], [-8.44, 2.28, 31.26], [-2.28, 0.01, 29.22]], "relaxed_positions_A": [[-9.23, 2.3, 6.65], [-9.23, 0.55, 8.76], [-9.23, 4.05, 8.76], [-6.92, 4.62, 10.29], [-2.3, 4.62, 10.28], [-2.29, 6.93, 11.94], [-2.33, 2.31, 11.94], [-9.23, 2.31, 13.57], [-9.23, 6.92, 13.57], [0.0, 0.0, 15.2], [0.0, 4.62, 15.2], [-6.92, 4.62, 16.83], [-2.31, 4.62, 16.83], [-6.92, 2.31, 18.46], [-2.31, 2.31, 18.46], [0.0, 2.31, 20.09], [0.0, 6.92, 20.09], [0.0, 0.0, 21.73], [0.0, 4.62, 21.73], [-6.92, 4.62, 23.36], [-2.31, 4.62, 23.36], [-6.91, 2.33, 25.0], [-6.92, 6.9, 25.0], [-0.03, 2.38, 26.58], [-0.03, 6.83, 26.58], [-9.1, 9.22, 28.03], [-0.37, 4.6, 28.32], [-2.15, 4.61, 30.45], [-4.61, 6.92, 6.65], [-4.61, 5.17, 8.76], [-4.61, 8.66, 8.76], [-2.3, 0.0, 10.29], [-6.92, 0.0, 10.28], [-6.9, 2.31, 11.94], [-6.94, 6.93, 11.94], [-4.62, 6.92, 13.57], [-4.62, 2.31, 13.57], [-4.62, 4.62, 15.2], [-4.62, 0.0, 15.2], [-2.31, 0.0, 16.83], [-6.92, 0.0, 16.83], [-2.31, 6.92, 18.46], [-6.92, 6.92, 18.46], [-4.62, 6.92, 20.09], [-4.62, 2.31, 20.09], [-4.62, 4.62, 21.73], [-4.62, 0.0, 21.73], [-2.31, 0.0, 23.36], [-6.92, 0.0, 23.36], [-2.35, 6.92, 24.99], [-2.35, 2.31, 24.99], [-4.62, 6.84, 26.69], [-4.62, 2.39, 26.69], [-3.99, 4.62, 28.4], [-4.7, -0.0, 28.18], [-6.99, 9.21, 29.91], [-7.73, 6.9, 50.87], [-6.85, 4.6, 49.55], [-9.01, 4.59, 48.02], [-6.04, 6.89, 47.6], [-2.42, 6.91, 46.88], [-8.47, 6.9, 46.1], [-3.82, 4.64, 45.84], [-6.97, 4.6, 45.14], [-1.57, 4.59, 44.23], [-4.56, 6.9, 43.93], [-8.38, 6.91, 43.01], [-2.2, 6.9, 42.32], [-6.82, 4.6, 42.13], [-3.76, 4.59, 41.44], [-9.17, 4.6, 40.52], [-6.19, 6.91, 40.22], [-2.36, 6.89, 39.3], [-8.54, 6.91, 38.61], [-3.93, 4.59, 38.43], [-6.98, 4.6, 37.73], [-1.57, 4.59, 36.81], [-4.55, 6.94, 36.49], [-8.39, 6.98, 35.62], [-2.28, 7.02, 34.9], [-6.79, 4.59, 34.7], [-3.68, 4.63, 33.92], [0.01, 4.58, 33.28], [-6.26, 6.78, 32.85], [-8.5, 6.89, 31.3], [-7.29, 4.59, 29.65], [-7.73, 2.28, 50.87], [-6.85, 9.22, 49.55], [-9.01, 9.21, 48.02], [-6.04, 2.28, 47.6], [-2.42, 2.3, 46.88], [-8.47, 2.29, 46.1], [-3.82, 0.02, 45.84], [-6.97, 9.21, 45.14], [-1.57, 9.21, 44.23], [-4.56, 2.29, 43.93], [-8.38, 2.29, 43.01], [-2.2, 2.29, 42.32], [-6.82, 9.21, 42.13], [-3.76, 9.21, 41.44], [-9.17, 9.21, 40.52], [-6.19, 2.29, 40.22], [-2.36, 2.28, 39.3], [-8.54, 2.29, 38.61], [-3.93, 9.21, 38.43], [-6.98, 9.21, 37.73], [-1.57, 9.21, 36.81], [-4.54, 2.28, 36.5], [-8.38, 2.2, 35.62], [-2.26, 2.41, 34.9], [-6.77, 9.2, 34.73], [-3.68, 9.24, 33.85], [-9.21, 9.2, 33.0], [-6.26, 2.4, 32.85], [-8.5, 2.29, 31.31], [-2.26, -0.0, 29.26]], "largest_force_eV_per_A": 0.014}, "notes_on_the_results": {"warnings": ["InSb's bare levels, and so the dipole, are those of its partly filled plane, and may be far from a real surface's. So may the line-up, where the crystals hardly bond.", "Spin–orbit coupling may close or invert InSb's gap, so its edges may be out by a few tenths of an eV.", "PbCl₂'s bare levels, and so the dipole, are those of its partly filled plane, and may be far from a real surface's. So may the line-up, where the crystals hardly bond.", "The joined cell has rearranged, moving an atom of Cl in PbCl₂ by 4.6 Å, and another search could end elsewhere.", "The crystals have begun to react or mix, and the values include that. These atoms have lost at least half of their shortest bonds to their own crystal, and are bonded to the other: 1 Cl of PbCl₂ (from Pb to In).", "Alone, the slab of InSb has rearranged, moving an atom of In by 2.9 Å. Its bare levels are that slab's, and the work is measured against it.", "The method joins the film to the table's slab again only where under 0.5 J/m² of work is left, so this joined cell is the search's own, and may not be the lowest. A lower one would have a higher work, and could have another line-up and dipole.", "The comparison with measurements had each search's own bare slabs and joined cell, so it doesn't test a work that is found this way.", "The comparison with measurements had no search of the whole zone, and took every spin–orbit shift from r²SCAN, so it doesn't test how the edges of InSb and PbCl₂ are found here."], "why_null": "Values of bare_ionisation_energy_eV, bare_electron_affinity_eV, valence_offset_eV, conduction_offset_eV, work_of_separation_J_per_m2, interface_dipole_eV, alignment and other_endings that aren't known to be sound are left out."}, "run_times": ["structure search with the learned potential PET-MAD and D3 (116 atoms): 292 s on 16 vCPUs (AMD EPYC).", "r²SCAN+rVV10 potentials and edges of a bulk crystal in our DFT code, 2 runs (2 to 12 atoms): 5 to 6 s each on 16 vCPUs (AMD EPYC).", "HSE06 band edges of a bulk crystal in our DFT code, 2 runs (2 to 12 atoms): 6 to 9 s each on 16 vCPUs (AMD EPYC).", "r²SCAN+rVV10 relaxation of a slab in our DFT code, 7 runs (56 to 116 atoms): 32 to 412 s each on 16 vCPUs (AMD EPYC, Intel Xeon).", "r²SCAN+rVV10 single point of a slab in our DFT code, 7 runs (56 to 116 atoms): 19 to 125 s each on 16 vCPUs (AMD EPYC, Intel Xeon).", "r²SCAN+rVV10 single point of the table's slab in our DFT code (56 atoms): 39 s on 16 vCPUs (Intel Xeon).", "HSE06 band edges of InSb, at listed points and over the zone, in our DFT code (2 atoms): 8 s on 16 vCPUs (AMD EPYC).", "HSE06 band edges of InSb over the zone, without and with spin–orbit coupling, each started from r²SCAN, in our DFT code (2 atoms): 74 s on 16 vCPUs (Intel Xeon).", "HSE06 band edges of PbCl₂, at listed points and over the zone, in our DFT code (12 atoms): 16 s on 16 vCPUs (AMD EPYC).", "HSE06 band edges of PbCl₂ over the zone, without and with spin–orbit coupling, each started from r²SCAN, in our DFT code (12 atoms): 79 s on 16 vCPUs (Intel Xeon)."]}